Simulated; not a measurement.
{"property": "energy of slip along a plane", "host": "BAs", "host_structure": "zinc-blende", "slip": "slip by 1/6[1 1 -2] on (1 1 1), in the glide set", "series": ["The slip by 1/6[1 1 -2] on (1 1 1), in the glide set in zinc-blende crystals", "Slip in zinc-blende BAs"], "definition": "It's the generalised stacking-fault energy: the excess over the perfect crystal, for each unit of area, as the crystal above a plane slips on that below. Its highest value is the unstable fault energy, and isn't a dislocation's Peierls barrier. On the straight path the atoms and the cell relax only along the normal. No atom relaxes along the vector, and the plane keeps its smallest cell, so a lower route may exist.", "method": "r²SCAN, with plane waves and PAW, in a leaning periodic cell of 16 atoms with no vacuum, and one slip plane in its 22 Å. The learned potential PET-MAD mapped 77 shifts, up to 0.7 Å to either side of the straight path. It found no route over 4% lower, and r²SCAN's top fell by under 2% when it was shaken and freed sideways. The plane waves faded out smoothly about a cutoff of 390 eV, with Gaussian smearing of 0.05 eV, and energies are taken to zero width. It was relaxed on 8×8×1 k-points, and its energy is on 14×14×1. The DFT code's search for lower electronic states ran on each final structure, and included magnetic ones. HSE06, PBEsol and LDA repeated the highest points and the end as single points on r²SCAN's structures, at 300, 300 and 300 eV. The structures were scaled by 0.997 for PBEsol and 0.989 for LDA, which brings the pure host to that functional's own volume. HSE06 took the coarser mesh, and its energies add r²SCAN's change from that to the finer one. There is no spin–orbit coupling, and no vibration or temperature. Neighbours are listed out to 2.53 Å, or to 1.22 times the nearest one's distance if that is more.", "known_errors": "The energy of slip hasn't been checked against measurements. Cells half as long again moved six curves' tops by 0.3% on average. A search on a wider grid, with about four times the points, found no lower unbroken path for any of 20 curves drawn at random.", "geometry_r2SCAN": {"vector_in_the_printed_cells_ang": [1.692, 0.977, 0.0], "its_length_ang": 1.953, "gap_between_the_atomic_planes_ang": 0.691}, "straight_path": {"highest_energy_mJ_per_m2": {"r2SCAN": 2486, "HSE06": 2615, "PBEsol": 2378, "LDA": 2448}, "agreement": "The methods agree on the sign. They span 237, or 10% of their mean size.", "its_share_of_the_vector": 0.5, "steepest_slope_r2SCAN_GPa": 43.23, "curve_r2SCAN": {"share_of_the_vector": [0.1, 0.2, 0.3, 0.4, 0.5, 0.6, 0.7, 0.8, 0.9, 1.0], "energy_mJ_per_m2": [379, 1180, 1898, 2339, 2486, 2335, 1909, 1220, 433, 58.1], "restoring_stress_GPa": [34.75, 42.39, 30.96, 14.98, -0.21, -14.79, -29.58, -41.53, -34.25, 0.0], "expansion_along_the_normal_ang": [0.02, 0.07, 0.12, 0.16, 0.18, 0.17, 0.14, 0.1, 0.07, 0.05], "gap_on_the_mesh_eV": [0.84, 0.0, 0.0, 0.0, 0.0, 0.0, 0.0, 0.0, 0.79, 1.56], "shortest_distance_across_the_plane_ang": ["As–B 2.00", "As–B 1.96", "As–B 1.94", "As–B 1.94", "As–B 1.93", "As–B 1.94", "As–B 1.94", "As–B 1.96", "As–B 2.00", "As–B 2.07"]}, "at_the_highest_point_r2SCAN": {"on_the_coarser_mesh_mJ_per_m2": 2497, "nearest_inequivalent_atoms": [{"element": "As", "height_ang": -3.21, "neighbours_ang": "4 B at 2.072", "bader_charge_e": -0.19}, {"element": "B", "height_ang": -2.52, "neighbours_ang": "1 As at 2.049, 3 As at 2.072", "bader_charge_e": 0.25}, {"element": "As", "height_ang": -0.47, "neighbours_ang": "2 B at 1.934, 1 B at 2.049", "bader_charge_e": -0.4}, {"element": "B", "height_ang": 0.47, "neighbours_ang": "2 As at 1.934, 1 As at 2.023", "bader_charge_e": 0.32}, {"element": "As", "height_ang": 2.49, "neighbours_ang": "1 B at 2.023, 3 B at 2.073", "bader_charge_e": -0.2}, {"element": "B", "height_ang": 3.19, "neighbours_ang": "4 As at 2.073", "bader_charge_e": 0.22}], "cell_ang": [[3.383, 0.0, 0.0], [1.692, 2.93, 0.0], [-0.846, -0.488, 22.279]], "atoms_ang": ["B 1.692 0.977 0.304", "As 1.692 0.977 2.376", "B 3.383 1.953 3.067", "As 3.383 1.953 5.139", "B 0.000 0.000 5.830", "As 0.000 0.000 7.901", "B 1.692 0.977 8.593", "As 1.692 0.977 10.642", "B 4.229 2.442 11.580", "As 4.229 2.442 13.602", "B 0.846 0.488 14.296", "As 0.846 0.488 16.367", "B 2.537 1.465 17.058", "As 2.537 1.465 19.130", "B 4.229 2.442 19.821", "As 4.229 2.442 21.893"]}}, "energy_at_the_straight_path's_end_mJ_per_m2": {"r2SCAN": 58.1, "HSE06": 51.5, "PBEsol": 30.2, "LDA": 30.2}, "perfect_crystal_r2SCAN": {"space_group": "F-43m (216)", "unstrained_cell_to_which_the_indices_refer": {"a_ang": 4.785, "b_ang": 4.785, "c_ang": 4.785, "alpha": 90.0, "beta": 90.0, "gamma": 90.0}, "bulk_modulus_at_fixed_shape_and_sites_GPa": 141, "unstrained_gap_eV": 1.38, "atoms": [{"element": "B", "neighbours_ang": "4 As at 2.072", "bader_charge_e": 0.21}, {"element": "As", "neighbours_ang": "4 B at 2.072", "bader_charge_e": -0.21}]}, "run_times": ["r²SCAN relaxation of the perfect crystal, in the DFT code (2 atoms): 7 s on 8 vCPUs (AMD EPYC).", "a search of paths of slip on the learned potential PET-MAD (10 atoms): 24 s on 16 vCPUs (AMD EPYC).", "r²SCAN single points of the perfect crystal, in the DFT code (16 atoms): 53 s on 8 vCPUs (Intel Xeon).", "r²SCAN relaxations and single points along a slip, in the DFT code, 2 runs (16 atoms): 95 to 966 s each on 16 vCPUs (AMD EPYC, AMD EPYC 9755).", "HSE06 single points on r²SCAN's structures, in the DFT code (16 atoms): 181 s on 16 vCPUs (AMD EPYC).", "PBEsol search for the perfect crystal's volume, in the DFT code (2 atoms): 7 s on 8 vCPUs (AMD EPYC).", "PBEsol single points on r²SCAN's structures, in the DFT code (16 atoms): 33 s on 16 vCPUs (Intel Xeon).", "LDA search for the perfect crystal's volume, in the DFT code (2 atoms): 5 s on 8 vCPUs (Intel Xeon).", "LDA single points on r²SCAN's structures, in the DFT code (16 atoms): 37 s on 16 vCPUs (AMD EPYC 9755)."]}